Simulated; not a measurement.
{"film": "amorphous In–Ga–Zn oxide (In:Ga:Zn = 1:1:4)", "defect": "one added F", "series": "Added F atoms in amorphous In–Ga–Zn oxide (In:Ga:Zn = 1:1:4), from site to site", "method": "Plane-wave PAW DFT in our DFT code, at the one k-point (¼, ¼, ¼) and at the film's own fixed lattice. r²SCAN found the structures, with the middle of a smooth cutoff at 330 eV in the searches and then at 540 eV. HSE06, DD-PBE0 and HISS are single points at those structures, at 510 eV. DD-PBE0 has 1/ε∞ = 0.272 of exact exchange, by the film's calculated ε∞, and HISS is a double range-separated hybrid. An even number of electrons was relaxed without spin, and then tested for a lower magnetic state in r²SCAN, but not in the hybrids. \"HSE06, relaxed\" is no single point, but has each structure converged again in HSE06. At each charge DFT relaxed starting structures about the site. Where a first round of those gave a form of the wanted sort, with an even number of electrons, a learned potential proposed more. The lowest form of that sort was taken, which needn't be the lowest in the cell. Where hops were searched, it then settled, step by step, into any lower minimum that it reaches with its charge kept, either over less than 0.2 eV or, if that minimum is no hop away, by a way no higher than its lowest hop. The film wasn't annealed about it. Only the ion F⁻ was searched, between the film's atoms or in the place of an O that it pushes out. The first starts lay within about 3.5 Å of the chosen O, and were followed wherever they relaxed to. A hop moves the defect by over 1.5 Å, or changes which anions are bonded to each other. It keeps its charge all the way, and in r²SCAN has a barrier back of at least 0.15 eV. Ways on which the charge leaves for a band weren't aimed at, and don't count. A move of under 2.5 Å counts only if the ion both loses a metal and gains one. Changing places with an O was hardly searched. A hop may only cross the void that it's in, and leaving that can take several times as much, so the lowest doesn't show how mobile it is. A hop's barrier is r²SCAN's highest saddle over the start, with no zero-point energy or correction for images. Where it has several, those within 0.1 eV of that one were tested too, and some lower ones, as where its prefactor is large. Its rate adds the waiting time over any of them that lengthens the wait by a quarter or more in some method. An untested one may still be the slowest. A rate is along that one way, and counts no time in any minimum but the start. A hop's end may fall further. A single hop may be undone, so these aren't the activation energies of diffusion. Climbing-image nudged elastic bands (NEBs) ran towards the likeliest neighbouring minima. A saddle was sought at each hump, and any that converged was relaxed down both sides, until saddles, or NEBs with no hump, joined the two ends, or a few rounds had run. The lowest hops found are given, with each sort of end in turn. Rates are from harmonic transition-state theory with quantum modes and no thermal expansion, times Skodje and Truhlar's tunnelling factor for a parabolic barrier. A prefactor is one saddle's rate divided by exp(−barrier/kT), so it includes the zero-point energy, which the barrier leaves out. Every method's rate has r²SCAN's prefactor, in which any other mode within 15 cm⁻¹ of zero counts as 15. The modes are the whole cell's, at the lower cutoff. Structures and charges are r²SCAN's. A way that was still unjoined after a few rounds of NEBs was dropped, unless those put it under every joined hop, in which case more were run. In, Ga and Zn count as bonded to O, F or N within 2.65, 2.35 and 2.5 Å, and to Cl within 0.35 more. Two anions are bonded within 2.1 Å, or 2.3 with Cl. A metal's count of O leaves out an added O₂. Its bond to O is broken or made if it passes that length by 0.15 Å on both sides.", "film's_making": "The film is modelled by 6 cubic, periodic and stoichiometric cells of 156 atoms, with no surface and no hydrogen of their own. A learned potential cooled each from a melt, at 10 K/ps from 1,900 to 700 K, at no pressure. 2 more of this film's cells were dropped for beginning to crystallise. r²SCAN relaxed the cells to zero pressure, though a cube keeps a shear stress of about 1 GPa, and aged them: it put a vacancy (neutral, and +2) or a proton at each O, or a hydride beside each metal atom, relaxed, undid that and relaxed again, and kept any form that was over 0.04 eV lower with no O–O or metal–metal bond. A wider search can still find lower ones. A sputtered or ALD film isn't made so, and its structure may differ.", "known_errors": "At 14 sites of seven such defects in two compositions, r²SCAN's search was repeated with about twice the starts and paths. Two, of F and Cl in an O's place, found lower starts and hadn't ended. Of the others' 14 lowest barriers, eight stayed within 0.05 eV, and six fell, by 3 to 23%, so a lower hop is often missed. Converged again in cells four times as large, in r²SCAN at the lower cutoff, 13 barriers moved by 0.06 eV (root mean square; 4% of their mean), and one of them by about 20%. Another, which moves 26 atoms, didn't converge there. At the same structures, 94 r²SCAN barriers, none of them O₂'s, differed in VASP by 0.05 eV (root mean square; 4% of their mean), and the oxide ion's by 9%. Against the RPA at the same structures, 131 barriers of F, Cl, N₂ and the oxide ion differed by 8% in r²SCAN, 4% in HSE06, 5% in DD-PBE0 and 14% in HISS (root mean squares, over their mean of 1.3 eV). These defects' prefactors weren't tested, and nor was the harmonic approximation.", "lab_check": "We know of no measured barrier or rate that is surely this defect's, so these values are unchecked.", "cell": {"atoms": "In12 Ga12 Zn48 O84", "side_Å": 12.51, "film's_density_g/cm³": 5.7}, "site": "cell 6, site 94, an O that was chosen at random, apart from its cell's others", "charges": [{"charge": "−1", "start": {"it_is": "a fluoride ion", "its_anions": [{"atom": "F", "its_metals_(and_how_many_O_each_has)": "Zn at 2.05 Å (3 O), In at 2.14 Å (5 O), Zn at 2.18 Å (4 O)", "Bader_charge_e": -0.79}]}, "search": "21 relaxations at neighbouring places, 29 NEBs and 19 saddles, some of which may be the same", "hops": [{"hop": "F moves to another place", "its_move_Å": 1.77, "its_metals": {"kept": "InZn", "lost": "Zn", "gained": "GaZn"}, "saddles_on_the_way": 1, "film's_change": {"furthest_move": "O by 2.07 Å", "move_over_0.5_Å": "5 O, 1 F and 1 Zn", "bonds_broken": "1 In–O, 1 Ga–O and 4 Zn–O", "bonds_made": "1 Ga–O and 5 Zn–O"}, "saddle": {"its_unstable_mode_moves_most": "O", "its_anions": [{"atom": "F", "its_metals_(and_how_many_O_each_has)": "Zn at 2.06 Å (3 O), Zn at 2.22 Å (4 O), In at 2.29 Å (5 O)", "Bader_charge_e": -0.81}], "moving_O's_metals": "Ga at 1.86 Å (5 O), Zn at 2.01 Å (4 O), In at 2.04 Å (5 O)", "atoms_within_3.5_Å_of_the_moving_O_xyz": "O 0.00 0.00 0.00; Ga -0.42 -1.58 -0.88; Zn -1.90 0.54 0.38; In 1.38 1.24 0.84; F -0.60 2.34 0.47; O -2.10 -0.70 -1.22; O 0.08 -2.37 0.95; Ga -0.25 -1.22 2.40; O 1.49 1.93 -1.27; Zn -0.38 2.29 -1.57; O 0.77 -1.38 -2.34; O -1.74 -0.09 2.31; O 1.09 0.02 2.80; Zn 1.81 0.38 -2.40; O 3.23 0.14 0.92", "imaginary_wavenumber_cm⁻¹": 59}, "end": {"it_is": "a fluoride ion", "its_anions": [{"atom": "F", "its_metals_(and_how_many_O_each_has)": "Ga at 2.07 Å (4 O), Zn at 2.14 Å (4 O), In at 2.20 Å (5 O), Zn at 2.45 Å (5 O)", "Bader_charge_e": -0.82}]}, "end_over_the_start_eV": {"r²SCAN": 0.86, "HSE06": 0.85, "DD-PBE0": 0.84, "HISS": 0.84, "HSE06, relaxed": 0.85}, "barrier_eV": {"r²SCAN": 1.04, "HSE06": 0.98, "DD-PBE0": 0.97, "HISS": 0.89, "HSE06, relaxed": 0.98}, "barrier's_range_across_methods": {"eV": 0.15, "percent_of_their_mean": 15}, "zero-point_change_eV": 0.04, "rates": {"100 °C": {"prefactor_THz": 0.51, "log10_of_the_rate_per_second": {"r²SCAN": -2.4, "HSE06": -1.5, "DD-PBE0": -1.4, "HISS": -0.3, "HSE06, relaxed": -1.5}, "range_in_decades": 2.0}, "250 °C": {"prefactor_THz": 0.63, "log10_of_the_rate_per_second": {"r²SCAN": 1.8, "HSE06": 2.3, "DD-PBE0": 2.5, "HISS": 3.2, "HSE06, relaxed": 2.4}, "range_in_decades": 1.4}, "400 °C": {"prefactor_THz": 0.69, "log10_of_the_rate_per_second": {"r²SCAN": 4.0, "HSE06": 4.5, "DD-PBE0": 4.6, "HISS": 5.2, "HSE06, relaxed": 4.5}, "range_in_decades": 1.1}}, "notes": ["In HISS there is little or no barrier back, so the end wouldn't last."]}, {"hop": "F moves to another place", "its_move_Å": 4.28, "its_metals": {"kept": "Zn", "lost": "InZn", "gained": "Zn"}, "saddles_on_the_way": 2, "film's_change": {"furthest_move": "F by 4.28 Å", "move_over_0.5_Å": "1 F"}, "saddle": {"its_unstable_mode_moves_most": "F", "its_anions": [{"atom": "F", "its_metals_(and_how_many_O_each_has)": "Ga at 2.11 Å (4 O), Zn at 2.13 Å (3 O), Zn at 2.22 Å (3 O), Zn at 2.38 Å (4 O), In at 2.42 Å (5 O)", "Bader_charge_e": -0.82}], "atoms_within_3.5_Å_of_the_moving_F_xyz": "F 0.00 0.00 0.00; Ga -0.92 1.85 -0.43; Zn 1.69 0.46 -1.21; Zn -1.16 -1.02 -1.59; O 0.41 -1.99 -1.18; Zn 1.53 0.92 1.58; In 0.60 -2.16 0.90; O -0.46 1.96 1.38; O 0.66 -0.57 2.37; O 0.54 1.96 -1.55; O -2.16 0.66 -1.28; O 2.86 0.00 0.37; Zn -1.07 0.65 2.72; O -2.80 0.19 1.88", "imaginary_wavenumber_cm⁻¹": 91}, "end": {"it_is": "a fluoride ion", "its_anions": [{"atom": "F", "its_metals_(and_how_many_O_each_has)": "Zn at 2.02 Å (3 O), Zn at 2.15 Å (4 O)", "Bader_charge_e": -0.81}]}, "end_over_the_start_eV": {"r²SCAN": 0.61, "HSE06": 0.59, "DD-PBE0": 0.61, "HISS": 0.67, "HSE06, relaxed": 0.59}, "barrier_eV": {"r²SCAN": 1.77, "HSE06": 1.81, "DD-PBE0": 1.81, "HISS": 1.9, "HSE06, relaxed": 1.78}, "barrier's_range_across_methods": {"eV": 0.13, "percent_of_their_mean": 7}, "zero-point_change_eV": -0.01, "other_saddles_that_slow_it": [{"over_r²SCAN's_highest_eV": {"r²SCAN": -0.02, "HSE06": -0.03, "DD-PBE0": -0.02, "HISS": 0.03}, "imaginary_wavenumber_cm⁻¹": 109, "zero-point_change_eV": -0.02, "prefactor_THz": {"100 °C": 33.0, "250 °C": 31.0, "400 °C": 31.0}}], "rates": {"100 °C": {"prefactor_THz": 21.0, "log10_of_the_rate_per_second": {"r²SCAN": -10.7, "HSE06": -11.2, "DD-PBE0": -11.3, "HISS": -12.7, "HSE06, relaxed": -10.8}, "range_in_decades": 2.1}, "250 °C": {"prefactor_THz": 22.0, "log10_of_the_rate_per_second": {"r²SCAN": -3.8, "HSE06": -4.2, "DD-PBE0": -4.3, "HISS": -5.3, "HSE06, relaxed": -4.0}, "range_in_decades": 1.5}, "400 °C": {"prefactor_THz": 22.0, "log10_of_the_rate_per_second": {"r²SCAN": -0.1, "HSE06": -0.3, "DD-PBE0": -0.4, "HISS": -1.2, "HSE06, relaxed": -0.1}, "range_in_decades": 1.2}}, "notes": ["Its rates count the other saddle given too, while the barrier and the prefactor beside them are those of r²SCAN's highest alone. A height over it is from single points at both saddles, as the search left them, with spin tested only at a narrow gap. Relaxed HSE06 takes HSE06's."]}], "barriers_of_the_other_hops_that_were_found,_in_r²SCAN_at_the_lower_cutoff_eV": [1.85, 1.88, 2.19]}], "note_on_the_runs": "A run of rough relaxations has up to four, with the time of all and the steps of the longest.", "run_times": ["rough r²SCAN relaxations of a search, in our DFT code, 6 runs (157 atoms): 133 to 959 s each on 4 vCPUs (AMD EPYC, AMD EPYC 9755, Intel Xeon).", "rough r²SCAN bands, with their saddles and descents, in our DFT code, 29 runs (157 atoms): 304 to 8,897 s each on 4 vCPUs (AMD EPYC, AMD EPYC 9755, Intel Xeon).", "r²SCAN saddle search and single point, in our DFT code, 2 runs (157 atoms): 224 to 232 s each on 8 vCPUs (AMD EPYC, AMD EPYC 9755).", "single points in HSE06, DD-PBE0, HISS, with the search for lower states, in our DFT code, 4 runs (157 atoms): 38 to 55 s each on one H100.", "HSE06 saddle search and single point, in our DFT code, 2 runs (157 atoms): 41 to 49 s each on one H100.", "r²SCAN relaxation and single point, in our DFT code, 2 runs (157 atoms): 192 to 213 s each on 8 vCPUs (AMD EPYC, AMD EPYC 9755).", "HSE06 relaxation and single point, in our DFT code, 2 runs (157 atoms): 21 to 22 s each on one H100.", "the whole cell's rough r²SCAN force constants, by finite differences, in our DFT code, 4 runs (157 atoms): 170 to 214 s each on one H100.", "single points in r²SCAN, HSE06, DD-PBE0, HISS, with the search for lower states, in our DFT code, 2 runs (157 atoms): 39 to 57 s each on one H100."]}